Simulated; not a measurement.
{"formula": "Y6Mg23Au", "space_group": "Fm-3m", "property": "plasma frequency and Fermi velocity", "method": {"name": "r²SCAN", "program": "The DFT code and BoltzTraP2 26.3.1", "known_error": "In our tests on 28 metals, its plasma frequencies missed the measured ones by 13% in the median and were mostly too high, most of all in the magnets Fe and FeSn, at 1.7 and 2.6 times the measured."}, "notes": ["BoltzTraP2 interpolated the bands from 1330 irreducible k-points. The sums over the Fermi surface are at 300 K, without spin–orbit coupling. The plasma frequency is Drude's, unscreened. All electrons are taken to have one mean free path λ, which isn't calculated. Correlations that make electrons heavier are left out."], "structure": {"cell": {"a": 14.333}, "sites": [["Y", "24e", 0.2989, 0, 0], ["Mg", "4a", 0, 0, 0], ["Mg", "24d", 0, 0.25, 0.25], ["Mg", "32f", 0.1211, 0.1211, 0.1211], ["Mg", "32f", 0.3307, 0.3307, 0.3307], ["Au", "4b", 0.5, 0.5, 0.5]], "relaxed_in": "r²SCAN", "starting_structure": "a guess, made by putting other elements into another crystal's structure, and relaxing or resizing it with learned potentials"}, "values": {"plasma_frequency_eV": 2.35, "rms_fermi_velocity_1e5_m_per_s": 2.55, "resistivity_times_mean_free_path_1e-16_ohm_m2": 25.8}, "ground_state": {"method": "r²SCAN", "program": "dft", "energy_above_hull_meV_per_atom": 9, "magnetic_order": "none"}, "notes_on_the_results": {"notes": ["On their own k-mesh, these sums have 0.80 states per eV and atom at the Fermi level."]}, "run_times": {"this_property": ["r²SCAN single point with band energies, 14 runs (30 atoms, 4×4×4 k-mesh): from 14 s (bands at 10 k-points) to 3.6 min (bands at 665 k-points) on 16 vCPUs, summing to 23 min.", "BoltzTraP2, band interpolation and Boltzmann transport, 7 runs (30 atoms, 14 bands): from 2 s (20 irreducible k-points) to 32 s (1,330 irreducible k-points) on 4 vCPUs, summing to 56 s.", "Together these used 6.1 vCPU-hours."]}}